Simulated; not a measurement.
{"series": "Paramagnetic defects on a site of Sn in rutile SnO₂, at the charge 0", "what_changes": "what is there (a small v is a vacancy)", "about": "These values are gathered from the members' own records, and the series may have further members that aren't given here. A pair of members is compared in the methods that have both. The methods disagree on it if two put it in opposite orders, each by more than any stated margin, and it's otherwise too close to tell if one is within that margin. Signs are counted likewise. A percentage is null where the mean size is within the margin. Agreement between methods doesn't show that they're right.", "quantities": [{"quantity": "the principal hyperfine coupling of ¹⁷O, for the shell and along the axis where it's largest in HSE06, in MHz", "methods_and_checks": ["These are calculated by DFT in VASP, in HSE06, a dielectric-dependent PBE0, r²SCAN and PBEsol, all at HSE06's static structure, with no spin–orbit coupling. Even in the hybrids, a small isotropic part can be off by tens of per cent or more for that reason, as each record's tests on radicals show. Each cell has one k-point. For the same spin density a coupling goes as 1/S. Against measured couplings, HSE06's median error in size was 7% for nuclei other than transition-metal guests' own, which passed our check, and 39% for those, which missed it: d³ and d⁵ ions were too small, and the d⁷ and d⁸ ions of Co, Ni and Cu too large."], "members": [{"member": "Ag_Sn, S = 1/2", "HSE06": -152.0, "DD-PBE0": -151.0, "r²SCAN": -155.0, "PBEsol": -127.0}, {"member": "Al_Sn, S = 1/2", "HSE06": -309.0, "DD-PBE0": -307.0, "r²SCAN": -280.0, "PBEsol": -150.0}, {"member": "Au_Sn, S = 1/2", "HSE06": -174.0, "DD-PBE0": -173.0, "r²SCAN": -179.0, "PBEsol": -152.0}, {"member": "Bi_Sn, S = 1/2", "HSE06": -115.0, "DD-PBE0": -115.0, "r²SCAN": -111.0, "PBEsol": -91.7}, {"member": "Ca_Sn, S = 1", "HSE06": -157.0, "DD-PBE0": -156.0, "r²SCAN": -162.0, "PBEsol": -90.6}, {"member": "Cd_Sn, S = 1", "HSE06": -64.5, "DD-PBE0": -64.1, "r²SCAN": -65.2, "PBEsol": -49.0}, {"member": "Co_Sn, S = 1/2", "HSE06": -25.8, "DD-PBE0": -25.9, "r²SCAN": -31.0, "PBEsol": -30.5}, {"member": "Cr_Sn, S = 1", "note": "a core term was replaced from the other methods", "HSE06": 11.4, "DD-PBE0": 11.2, "r²SCAN": 11.5, "PBEsol": 9.22}, {"member": "Cu_Sn, S = 3/2", "note": "another state is close; the PAW file's error in its metal's a is large", "HSE06": -116.0, "DD-PBE0": -115.0, "r²SCAN": -105.0, "PBEsol": -56.3}, {"member": "Fe_Sn, S = 2", "HSE06": -26.7, "DD-PBE0": -26.7, "r²SCAN": -28.6, "PBEsol": -27.4}, {"member": "Ga_Sn, S = 1/2", "HSE06": -312.0, "DD-PBE0": -311.0, "r²SCAN": -282.0, "PBEsol": -145.0}, {"member": "Hg_Sn, S = 1", "HSE06": -71.6, "DD-PBE0": -71.4, "r²SCAN": -73.1, "PBEsol": -61.4}, {"member": "In_Sn, S = 1/2", "HSE06": -313.0, "DD-PBE0": -312.0, "r²SCAN": -257.0, "PBEsol": -133.0}, {"member": "Ir_Sn, S = 1/2", "note": "the PAW file's error in its metal's a is large", "HSE06": -38.5, "DD-PBE0": -38.1, "r²SCAN": -45.1, "PBEsol": -36.6}, {"member": "Mg_Sn, S = 1", "HSE06": -158.0, "DD-PBE0": -158.0, "r²SCAN": -166.0, "PBEsol": -94.5}, {"member": "Mn_Sn, S = 3/2", "HSE06": 8.21, "DD-PBE0": 8.12, "r²SCAN": 5.17, "PBEsol": 5.67}, {"member": "Mo_Sn, S = 1", "HSE06": 7.35, "DD-PBE0": 7.23, "r²SCAN": 5.38, "PBEsol": 2.26}, {"member": "Os_Sn, S = 1", "note": "the PAW file's error in its metal's a is large", "HSE06": -12.9, "DD-PBE0": -12.8, "r²SCAN": -15.9, "PBEsol": -13.3}, {"member": "Re_Sn, S = 3/2", "HSE06": -5.75, "DD-PBE0": -5.77, "r²SCAN": -9.63}, {"member": "Rh_Sn, S = 1/2", "HSE06": -42.3, "DD-PBE0": -42.0, "r²SCAN": -48.2, "PBEsol": -39.4}, {"member": "Ru_Sn, S = 1", "HSE06": -13.8, "DD-PBE0": -13.7, "r²SCAN": -16.8, "PBEsol": -13.7}, {"member": "Sc_Sn, S = 1/2", "HSE06": -309.0, "DD-PBE0": -309.0, "r²SCAN": -268.0, "PBEsol": -137.0}, {"member": "Tc_Sn, S = 3/2", "HSE06": -5.7, "DD-PBE0": -5.66, "r²SCAN": -8.71, "PBEsol": -6.04}, {"member": "V_Sn, S = 1/2", "HSE06": 9.57, "DD-PBE0": 9.42, "r²SCAN": 8.2, "PBEsol": 2.1}, {"member": "Y_Sn, S = 1/2", "HSE06": -307.0, "DD-PBE0": -306.0, "r²SCAN": -259.0, "PBEsol": -135.0}, {"member": "Zn_Sn, S = 1", "note": "perhaps not the lowest state", "HSE06": -159.0, "DD-PBE0": -159.0, "r²SCAN": -170.0}]}, {"quantity": "the principal hyperfine coupling of ¹¹⁹Sn, for the shell and along the axis where it's largest in HSE06, in MHz", "methods_and_checks": ["These are calculated by DFT in VASP, in HSE06, a dielectric-dependent PBE0, r²SCAN and PBEsol, all at HSE06's static structure, with no spin–orbit coupling. Even in the hybrids, a small isotropic part can be off by tens of per cent or more for that reason, as each record's tests on radicals show. Each cell has one k-point. For the same spin density a coupling goes as 1/S. Against measured couplings, HSE06's median error in size was 7% for nuclei other than transition-metal guests' own, which passed our check, and 39% for those, which missed it: d³ and d⁵ ions were too small, and the d⁷ and d⁸ ions of Co, Ni and Cu too large."], "members": [{"member": "Ag_Sn, S = 1/2", "HSE06": 172.0, "DD-PBE0": 170.0, "r²SCAN": 166.0, "PBEsol": 124.0}, {"member": "Al_Sn, S = 1/2", "HSE06": 124.0, "DD-PBE0": 125.0, "r²SCAN": 138.0, "PBEsol": 146.0}, {"member": "Au_Sn, S = 1/2", "HSE06": 150.0, "DD-PBE0": 148.0, "r²SCAN": 149.0, "PBEsol": 112.0}, {"member": "Bi_Sn, S = 1/2", "HSE06": -166.0, "DD-PBE0": -167.0, "r²SCAN": -233.0}, {"member": "Ca_Sn, S = 1", "HSE06": 79.4, "DD-PBE0": 78.9, "r²SCAN": 85.4, "PBEsol": 92.3}, {"member": "Cd_Sn, S = 1", "HSE06": 159.0, "DD-PBE0": 157.0, "r²SCAN": 143.0, "PBEsol": 103.0}, {"member": "Co_Sn, S = 1/2", "HSE06": -48.1, "DD-PBE0": -45.4, "r²SCAN": -23.5, "PBEsol": -0.05}, {"member": "Cr_Sn, S = 1", "note": "a core term was replaced from the other methods", "HSE06": -182.0, "DD-PBE0": -184.0, "r²SCAN": -253.0, "PBEsol": -326.0}, {"member": "Cu_Sn, S = 3/2", "note": "another state is close; the PAW file's error in its metal's a is large", "HSE06": 73.2, "DD-PBE0": 72.4, "r²SCAN": 80.0, "PBEsol": 70.3}, {"member": "Fe_Sn, S = 2", "HSE06": -66.9, "DD-PBE0": -66.7, "r²SCAN": -64.3, "PBEsol": -64.9}, {"member": "Ga_Sn, S = 1/2", "HSE06": 133.0, "DD-PBE0": 132.0, "r²SCAN": 147.0, "PBEsol": 151.0}, {"member": "Hg_Sn, S = 1", "HSE06": 131.0, "DD-PBE0": 130.0, "r²SCAN": 125.0, "PBEsol": 93.5}, {"member": "In_Sn, S = 1/2", "HSE06": 124.0, "DD-PBE0": 123.0, "r²SCAN": 139.0, "PBEsol": 128.0}, {"member": "Ir_Sn, S = 1/2", "note": "the PAW file's error in its metal's a is large", "HSE06": 46.2, "DD-PBE0": 46.4, "r²SCAN": 71.6, "PBEsol": 67.7}, {"member": "Mg_Sn, S = 1", "HSE06": 77.6, "DD-PBE0": 77.2, "r²SCAN": 83.8, "PBEsol": 93.0}, {"member": "Mn_Sn, S = 3/2", "HSE06": -104.0, "DD-PBE0": -104.0, "r²SCAN": -121.0, "PBEsol": -142.0}, {"member": "Mo_Sn, S = 1", "HSE06": -389.0, "DD-PBE0": -391.0, "r²SCAN": -500.0, "PBEsol": -630.0}, {"member": "Os_Sn, S = 1", "note": "the PAW file's error in its metal's a is large. In PBEsol this coupling differs between the one k-point and a mesh by 22% of the larger.", "HSE06": 91.2, "DD-PBE0": 91.0, "r²SCAN": 126.0, "PBEsol": 141.0}, {"member": "Re_Sn, S = 3/2", "HSE06": -262.0, "DD-PBE0": -263.0, "r²SCAN": -321.0}, {"member": "Rh_Sn, S = 1/2", "HSE06": 35.7, "DD-PBE0": 35.5, "r²SCAN": 66.9, "PBEsol": 63.6}, {"member": "Ru_Sn, S = 1", "HSE06": 65.9, "DD-PBE0": 64.7, "r²SCAN": 126.0, "PBEsol": 242.0}, {"member": "Sc_Sn, S = 1/2", "HSE06": 127.0, "DD-PBE0": 127.0, "r²SCAN": 143.0, "PBEsol": 138.0}, {"member": "Tc_Sn, S = 3/2", "HSE06": -187.0, "DD-PBE0": -188.0, "r²SCAN": -228.0, "PBEsol": -267.0}, {"member": "V_Sn, S = 1/2", "HSE06": -453.0, "DD-PBE0": -458.0, "r²SCAN": -724.0, "PBEsol": -1368.0}, {"member": "Y_Sn, S = 1/2", "HSE06": 128.0, "DD-PBE0": 128.0, "r²SCAN": 140.0, "PBEsol": 135.0}, {"member": "Zn_Sn, S = 1", "note": "perhaps not the lowest state", "HSE06": 81.9, "DD-PBE0": 81.5, "r²SCAN": 87.5}]}]}